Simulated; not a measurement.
{"material": "Pm-3m YPt₃(100) on Pnma PbCl₂(100)", "family": "metals on semiconductors and insulators", "design": {"substrate": "PbCl2", "film": "YPt3", "fit": 1}, "method": "One abrupt interface between two stoichiometric slabs in vacuum, at 0 K, with the film strained to the substrate. Indices are on the axes of each space group's standard setting. Each crystal was relaxed beforehand in r²SCAN+rVV10 in VASP. The learned potential PET-MAD ranked its faces and endings, and with D3 chose the arrangement, and but for magnetic metals and some other magnets set the film's thinning and inner displacements and each slab's far face, which DFT holds as they are. r²SCAN+rVV10 in our DFT code (PAW, 480 eV, dipole correction) relaxed up to 6 Å on each side of the interface, and the same atoms of each slab alone, for up to three pairs of endings. The values are those of the pair with the highest work of separation less the cost of its two cuts, which is the potential's less what the bare slabs gain in DFT. Band edges are those of the unstrained bulk crystals in HSE06, plus any spin–orbit shift, lined up by the atoms' potentials in each slab's middle, and followed to the interface along any field there. The spin–orbit shifts of PbCl₂ are HSE06's own, on that build. They're how far the whole zone's edges move, against the mean potential, when the coupling is turned on.", "check_against_measurements": {"summary": "The barriers were compared with published measurements on 249 pairs, whatever face was measured and with a pair's two barriers related by its measured gap, and were 0.45 eV off for electrons and 0.53 for holes (root mean square), with the largest misses on wide gaps. Their differences between two substrates under one metal beat predicting none, though for electrons only narrowly without the gaps of over 5 eV, but those between two metals on one substrate didn't: they were 0.44 eV off against 0.38, though 70% of those measured at 0.2 eV or more had the right sign. The works were compared with those of 62 pairs, mostly from liquid drops on ceramics or glass and then raised by 28% (the median by which the solid metals' calculated surface energies exceed their liquids' measured surface tensions), and were 0.76 J/m² too high on average, most of all on nitrides, SiC and diamond, and their differences were worse than predicting none (1.04 against 0.54 J/m²). The dipole is unchecked. Where two metals' barriers were calculated to differ by 0.65 eV or more, the measured difference was typically a third of that, so a ranking of metals is the calculation's, and may not hold in real contacts. The 25 electron barriers that were calculated at 0.6 eV or less, with 1.5 eV or more for holes, were 0.5 eV too low on average. About a fifth of the library was added after this comparison: most of its magnets, ordered alloys and semimetals, every crystal of over 24 atoms, and those with Pr, Nd or a noble gas. Eleven electron barriers with those metals, seven of them Cr's, were then 0.77 eV off, or 0.43 without Cr on BN, which was 2.2 eV too low. Three more were stopped unfinished.", "properties": {"electron barrier": {"bar": "missed, with an error in a change of substrate of 0.63 eV, against a bar of 0.40 and 1.31 for predicting no change", "least_change_taken_as_resolved": "0.65 eV"}, "hole barrier": {"bar": "missed, with an error in a change of substrate of 0.80 eV, against a bar of 0.40 and 1.71 for predicting no change", "least_change_taken_as_resolved": "0.8 eV"}}, "failed": {"a barrier's change between two metals on one substrate": "an error of 0.44 eV, against a bar of 0.40 and 0.38 for predicting no change", "work of separation": "an error in a change of 1.04 J/m², against a bar of 0.45 and 0.54 for predicting no change"}}, "known_limit": "Against measurements of liquid metals on crystals with a gap, this method's works of separation did worse than predicting no change. They are those of ideal, clean faces, and can be many times the measured ones, above all on diamond, SiC and nitrides.", "warnings": ["Nothing tests how far the two crystals would react in time, or whether this interface could be grown. Other faces, endings or oxygen contents can give very different values."], "caution": "Some of these results are doubtful; see the notes after them.", "substrate": {"formula": "PbCl2", "space_group": "Pnma", "lattice_lengths_A": [7.567, 4.524, 9.055], "face": "(100)", "cells_in_the_ending": 1, "outer_planes_before_relaxing": "Cl, Cl at 1.2 Å, Pb₂ at 2.1 Å, Cl at 2.9 Å", "on_the_relaxed_bare_face": "each element's outermost atom lies at a depth of 0.0 Å for Cl and 1.6 Å for Pb", "hse06_gap_eV": 4.14, "r2scan_rvv10_gap_without_spin_orbit_coupling_eV": 4.26, "spin_orbit_coupling_included": true, "bare_ionisation_energy_eV": 8.33, "bare_electron_affinity_eV": 4.19}, "film": {"formula": "YPt3", "space_group": "Pm-3m", "lattice_lengths_A": [4.088, 4.088, 4.088], "face": "(100)", "cells_in_the_ending": 1, "outer_planes_before_relaxing": "YPt, Pt₂ at 2.0 Å", "on_the_relaxed_bare_face": "each element's outermost atom lies at a depth of 0.0 Å for Y and 0.3 Å for Pt", "note": "The lattice lengths are the unstrained crystal's, and the bare levels the strained film's.", "bare_work_function_eV": 4.0}, "fit": "5 cells of YPt₃(100) on 2 of PbCl₂(100), with [02-1] along [010], in 81.9 Å² and 120 atoms; the film is strained by −0.9% and −1.0% in the plane and +1.1% along its normal", "values": {"electron_barrier_eV": 0.69, "hole_barrier_eV": 3.45, "work_of_separation_J_per_m2": 1.41, "shortest_distance_across_A": 2.48, "interface_dipole_eV": -0.88}, "standard_errors": {}, "definitions": {"electron_barrier_eV": "The substrate's conduction edge less the Fermi level.", "hole_barrier_eV": "The Fermi level less the substrate's valence edge.", "work_of_separation_J_per_m2": "The energy to part the interface into two relaxed slabs, with the film still strained.", "shortest_distance_across_A": "The shortest distance between an atom of the substrate and one of the film.", "interface_dipole_eV": "How far joining raises the film's levels against the substrate's, from where a common vacuum level puts them."}, "search": ["the learned potential PET-MAD, with D3's dispersion, relaxed 32 placings of 4 pairs of endings, and has a work of separation of 1.41 J/m² for this one", "PbCl₂ ends, before relaxing and in one cell of its face, in Cl, Cl at 1.2 Å, Pb₂ at 2.1 Å, Cl at 2.9 Å", "YPt₃ ends, before relaxing and in one cell of its face, in YPt, Pt₂ at 2.0 Å"], "other_endings": null, "bonding": "shortest distance across 2.48 Å (Pt–Cl, the film's atom first); contacts within 1.17 times their covalent radii and 0.7 Å of both atoms' shortest: Pt–Cl 2.4 per nm² at 2.48 Å, Y–Cl 7.3 per nm² at 2.67–2.81 Å, Pt–Pb 2.4 per nm² at 2.70–2.72 Å", "structure": {"cell_A": [[9.048, 0.0, 0.0], [0.0, 9.055, 0.0], [0.0, 0.0, 44.8]], "symbols": "Cl Cl Pb Pb Cl Cl Cl Cl Pb Pb Cl Cl Cl Cl Pb Pb Cl Cl Cl Cl Pb Pb Cl Cl Cl Cl Pb Pb Cl Cl Cl Cl Pb Pb Cl Cl Cl Cl Pb Pb Cl Cl Cl Cl Pb Pb Cl Cl Cl Cl Pb Pb Cl Cl Cl Cl Pb Pb Cl Cl Pt Pt Y Pt Pt Pt Y Pt Pt Pt Y Pt Pt Pt Y Pt Pt Pt Y Pt Pt Pt Y Pt Pt Pt Y Pt Pt Pt Y Pt Pt Pt Y Pt Pt Pt Y Pt Pt Pt Y Pt Pt Pt Y Pt Pt Pt Y Pt Pt Pt Y Pt Pt Pt Y Pt", "substrate_atoms": 60, "positions_from_the_learned_potential_A": [[3.4, 5.97, 6.66], [1.14, 8.73, 7.51], [1.15, 5.9, 8.33], [3.39, 0.97, 8.79], [3.39, 3.81, 9.31], [3.39, 7.61, 10.27], [1.13, 1.46, 10.68], [1.13, 5.22, 11.56], [1.13, 8.18, 12.27], [3.39, 3.65, 12.45], [3.39, 0.68, 13.18], [3.39, 6.0, 14.09], [1.13, 3.06, 14.42], [1.13, 8.38, 15.33], [1.13, 5.4, 16.06], [3.39, 0.88, 16.24], [3.39, 3.85, 16.96], [3.39, 7.59, 17.88], [1.13, 1.47, 18.2], [1.13, 5.21, 19.12], [1.13, 8.18, 19.84], [3.39, 3.86, 19.93], [3.41, 0.55, 21.29], [3.39, 5.92, 21.65], [0.89, 3.14, 22.06], [1.53, 0.91, 24.92], [0.98, 6.89, 25.23], [3.33, 2.52, 23.35], [4.02, 7.84, 25.87], [2.83, 4.29, 25.83], [7.92, 5.97, 6.66], [5.66, 8.73, 7.51], [5.68, 5.9, 8.33], [7.91, 0.97, 8.79], [7.92, 3.81, 9.31], [7.92, 7.61, 10.27], [5.66, 1.46, 10.68], [5.65, 5.22, 11.56], [5.66, 8.18, 12.27], [7.92, 3.65, 12.45], [7.92, 0.68, 13.18], [7.92, 6.0, 14.09], [5.66, 3.06, 14.42], [5.66, 8.38, 15.33], [5.66, 5.4, 16.06], [7.92, 0.88, 16.24], [7.92, 3.85, 16.96], [7.92, 7.59, 17.88], [5.66, 1.47, 18.2], [5.66, 5.21, 19.12], [5.66, 8.18, 19.84], [7.9, 3.89, 20.11], [7.92, 0.58, 21.0], [7.92, 6.3, 21.38], [5.93, 3.18, 22.12], [7.3, 7.98, 24.88], [5.84, 5.34, 25.27], [7.94, 1.69, 23.72], [8.55, 4.23, 24.98], [5.42, 1.96, 25.19], [7.94, 6.1, 38.14], [5.22, 7.01, 38.14], [7.03, 7.91, 36.16], [6.13, 5.2, 36.14], [7.93, 6.1, 34.09], [5.22, 7.01, 34.09], [7.03, 7.91, 32.04], [6.12, 5.2, 32.06], [7.94, 6.11, 29.92], [5.24, 7.01, 29.96], [7.07, 7.96, 27.62], [6.13, 5.24, 27.97], [0.7, 2.48, 38.14], [7.03, 3.38, 38.14], [8.84, 4.29, 36.16], [7.93, 1.58, 36.14], [0.7, 2.48, 34.09], [7.03, 3.38, 34.09], [8.84, 4.3, 32.04], [7.94, 1.58, 32.03], [0.73, 2.49, 29.97], [7.03, 3.44, 29.97], [8.79, 4.26, 27.69], [7.95, 1.57, 28.17], [4.32, 4.29, 38.14], [1.6, 5.2, 38.14], [3.41, 6.1, 36.16], [2.51, 3.39, 36.14], [4.32, 4.29, 34.09], [1.6, 5.2, 34.09], [3.41, 6.1, 32.03], [2.51, 3.38, 32.05], [4.33, 4.3, 29.97], [1.57, 5.21, 29.95], [3.41, 6.1, 27.87], [2.48, 3.31, 28.07], [6.13, 0.67, 38.14], [3.41, 1.57, 38.14], [5.22, 2.48, 36.16], [4.32, 8.82, 36.14], [6.12, 0.67, 34.09], [3.41, 1.57, 34.09], [5.22, 2.48, 32.03], [4.31, 8.83, 32.06], [6.1, 0.65, 29.97], [3.41, 1.56, 29.94], [5.29, 2.51, 27.78], [4.32, 8.88, 28.08], [2.51, 7.91, 38.14], [8.84, 8.82, 38.14], [1.6, 0.67, 36.16], [0.7, 7.01, 36.14], [2.51, 7.91, 34.09], [8.84, 8.82, 34.09], [1.6, 0.66, 32.04], [0.7, 7.01, 32.05], [2.48, 7.91, 29.96], [8.84, 8.77, 29.95], [1.54, 0.65, 27.68], [0.69, 6.99, 27.94]], "relaxed_positions_A": [[3.4, 5.97, 6.66], [1.14, 8.73, 7.51], [1.15, 5.9, 8.33], [3.39, 0.97, 8.79], [3.39, 3.81, 9.31], [3.39, 7.61, 10.27], [1.13, 1.46, 10.68], [1.13, 5.22, 11.56], [1.13, 8.18, 12.27], [3.39, 3.65, 12.45], [3.39, 0.68, 13.18], [3.39, 6.0, 14.09], [1.13, 3.06, 14.42], [1.13, 8.38, 15.33], [1.13, 5.4, 16.06], [3.39, 0.88, 16.24], [3.39, 3.85, 16.96], [3.39, 7.59, 17.88], [1.13, 1.47, 18.2], [1.13, 5.21, 19.12], [1.13, 8.18, 19.84], [3.39, 3.68, 19.87], [3.4, 0.48, 21.15], [3.36, 5.47, 21.94], [0.88, 2.97, 21.99], [1.52, 0.98, 24.93], [0.99, 6.97, 25.19], [3.36, 2.9, 23.38], [4.02, 7.84, 25.8], [2.75, 4.35, 25.79], [7.92, 5.97, 6.66], [5.66, 8.73, 7.51], [5.68, 5.9, 8.33], [7.91, 0.97, 8.79], [7.92, 3.81, 9.31], [7.92, 7.61, 10.27], [5.66, 1.46, 10.68], [5.65, 5.22, 11.56], [5.66, 8.18, 12.27], [7.92, 3.65, 12.45], [7.92, 0.68, 13.18], [7.92, 6.0, 14.09], [5.66, 3.06, 14.42], [5.66, 8.38, 15.33], [5.66, 5.4, 16.06], [7.92, 0.88, 16.24], [7.92, 3.85, 16.96], [7.92, 7.59, 17.88], [5.66, 1.47, 18.2], [5.66, 5.21, 19.12], [5.66, 8.18, 19.84], [7.91, 3.87, 20.16], [7.92, 0.51, 20.96], [7.92, 6.24, 21.42], [5.9, 2.99, 21.99], [7.3, 7.98, 24.88], [5.83, 5.3, 25.26], [7.97, 1.65, 23.78], [8.54, 4.24, 24.94], [5.42, 2.05, 25.17], [7.94, 6.12, 38.11], [5.22, 7.02, 38.11], [7.03, 7.93, 36.13], [6.13, 5.21, 36.11], [7.94, 6.12, 34.06], [5.22, 7.02, 34.06], [7.04, 7.92, 32.01], [6.12, 5.21, 32.01], [7.94, 6.12, 29.88], [5.25, 7.02, 29.94], [7.08, 7.94, 27.64], [6.12, 5.24, 27.93], [0.7, 2.49, 38.11], [7.03, 3.4, 38.11], [8.84, 4.31, 36.13], [7.94, 1.59, 36.11], [0.7, 2.49, 34.06], [7.03, 3.4, 34.06], [8.84, 4.31, 32.01], [7.94, 1.59, 32.0], [0.73, 2.51, 29.96], [7.03, 3.45, 29.95], [8.78, 4.3, 27.68], [7.95, 1.59, 28.18], [4.32, 4.31, 38.11], [1.61, 5.21, 38.11], [3.41, 6.12, 36.13], [2.51, 3.4, 36.11], [4.32, 4.3, 34.06], [1.6, 5.21, 34.06], [3.41, 6.12, 32.0], [2.51, 3.4, 32.02], [4.32, 4.31, 29.96], [1.57, 5.22, 29.93], [3.41, 6.13, 27.86], [2.5, 3.33, 28.04], [6.13, 0.68, 38.11], [3.41, 1.59, 38.11], [5.22, 2.49, 36.13], [4.32, 8.83, 36.11], [6.13, 0.68, 34.06], [3.41, 1.59, 34.06], [5.22, 2.49, 32.0], [4.32, 8.83, 32.02], [6.1, 0.65, 29.96], [3.41, 1.58, 29.92], [5.28, 2.51, 27.8], [4.32, 8.89, 28.03], [2.51, 7.93, 38.11], [8.84, 8.83, 38.11], [1.6, 0.68, 36.13], [0.7, 7.02, 36.11], [2.51, 7.93, 34.06], [8.84, 8.83, 34.06], [1.6, 0.68, 32.01], [0.7, 7.02, 32.01], [2.49, 7.93, 29.94], [8.85, 8.78, 29.94], [1.56, 0.67, 27.68], [0.7, 7.01, 27.89]], "largest_force_eV_per_A": 0.049}, "notes_on_the_results": {"warnings": ["Alone, the slab of PbCl₂ carries a field, by which its bare levels were moved 0.14 eV.", "The joined cell has rearranged, moving an atom of Cl in PbCl₂ by 4.2 Å, and another search could end elsewhere.", "The comparison with measurements had no search of the whole zone, and took every spin–orbit shift from r²SCAN, so it doesn't test how the edges of PbCl₂ are found here."], "why_null": "Values of other_endings that aren't known to be sound are left out."}, "run_times": ["structure search with the learned potential PET-MAD and D3 (120 atoms): 277 s on 16 vCPUs (Intel Xeon).", "r²SCAN+rVV10 potentials and edges of a bulk crystal in our DFT code (12 atoms): 6 s on 16 vCPUs (AMD EPYC).", "HSE06 band edges of a bulk crystal in our DFT code (12 atoms): 9 s on 16 vCPUs (AMD EPYC).", "r²SCAN+rVV10 relaxation of a slab in our DFT code, 7 runs (60 to 120 atoms): 58 to 892 s each on 16 vCPUs (Intel Xeon).", "r²SCAN+rVV10 single point of a slab in our DFT code, 7 runs (60 to 120 atoms): 41 to 560 s each on 16 vCPUs (Intel Xeon).", "HSE06 band edges of PbCl₂, at listed points and over the zone, in our DFT code (12 atoms): 16 s on 16 vCPUs (AMD EPYC).", "HSE06 band edges of PbCl₂ over the zone, without and with spin–orbit coupling, each started from r²SCAN, in our DFT code (12 atoms): 79 s on 16 vCPUs (Intel Xeon)."]}